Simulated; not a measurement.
{"series": "The cleavage of WC-type TaN on (1 0 -1 0), with guests between sites, 1 in 4 cells", "what_changes": "the guest", "about": "These values are gathered from the members' own records, and the series may have further members that aren't given here. A pair of members is compared in the methods that have both. The methods disagree on it if two put it in opposite orders, each by more than any stated margin, and it's otherwise too close to tell if one is within that margin. Signs are counted likewise. A percentage is null where the mean size is within the margin. Agreement between methods doesn't show that they're right.", "quantities": [{"quantity": "the change in the relaxed work of separation, in eV for each guest", "methods_and_checks": ["The work of separation is the energy to part the crystal at a cut, per unit area, and so is the sum of the two new faces' energies. The rigid one moves the two sides apart with no atom relaxed, and the traction is its slope with the opening. The relaxed work's change for each guest is the guest's energy on the new face less that in the crystal, which is the segregation energy in Rice and Wang's theory of embrittlement. A negative one weakens the crystal. The number of guests is fixed, as in a fast fracture, and every cell is neutral. r²SCAN relaxed a member in VASP 6.6.1 (a patched build), and any other functional is a single point on its structures, strained to its own lattice but for HSE06 and r²SCAN+rVV10. Values of this sort haven't been checked against measurements."], "members": [{"member": "H", "note": "From either of two starts, a single point for PBEsol's value kept under half the moments of the state that it repeats, so it may be another magnetic state's. From either of two starts, a single point for RPBE's value kept under half the moments of the state that it repeats, so it may be another magnetic state's. From either of two starts, a single point for r²SCAN+rVV10's value kept under half the moments of the state that it repeats, so it may be another magnetic state's. r²SCAN gave the host's atoms at the faces moments of up to 0.62 μB, though the crystal isn't a magnet. It tends to overstate metals' magnetism. Even in the plane's own cell, the clean faces are a reconstruction that the search found, and which may need heat to form. Relaxed as they were cut, their work without spin is 1.98 J/m², or 48%, higher. In r²SCAN, with or without rVV10, the rigid cut's Ta face has several magnetic orders, and the cuts with and without the guest needn't be in the same one, so those two changes in the rigid work aren't given.", "r2SCAN": -1.97, "PBEsol": -1.87, "RPBE": -1.89, "r2SCAN+rVV10": -1.98}, {"member": "B", "note": "From either of two starts, a single point for PBEsol's value kept under half the moments of the state that it repeats, so it may be another magnetic state's. From either of two starts, a single point for RPBE's value kept under half the moments of the state that it repeats, so it may be another magnetic state's. r²SCAN gave the host's atoms at the faces moments of up to 0.45 μB, though the crystal isn't a magnet. It tends to overstate metals' magnetism. Even in the plane's own cell, the clean faces are a reconstruction that the search found, and which may need heat to form. Relaxed as they were cut, their work without spin is 1.98 J/m², or 48%, higher. In r²SCAN, with or without rVV10, the rigid cut's Ta face has several magnetic orders, and the cuts with and without the guest needn't be in the same one, so those two changes in the rigid work aren't given.", "r2SCAN": -3.05, "PBEsol": -2.69, "RPBE": -2.61, "r2SCAN+rVV10": -3.05}, {"member": "C", "note": "From either of two starts, a single point for PBEsol's value kept under half the moments of the state that it repeats, so it may be another magnetic state's. From either of two starts, a single point for RPBE's value kept under half the moments of the state that it repeats, so it may be another magnetic state's. r²SCAN gave the host's atoms at the faces moments of up to 0.46 μB, though the crystal isn't a magnet. It tends to overstate metals' magnetism. Even in the plane's own cell, the clean faces are a reconstruction that the search found, and which may need heat to form. Relaxed as they were cut, their work without spin is 1.98 J/m², or 48%, higher. In r²SCAN, with or without rVV10, the rigid cut's Ta face has several magnetic orders, and the cuts with and without the guest needn't be in the same one, so those two changes in the rigid work aren't given.", "r2SCAN": -2.68, "PBEsol": -2.33, "RPBE": -2.28, "r2SCAN+rVV10": -2.64}, {"member": "O", "note": "From either of two starts, a single point for PBEsol's value kept under half the moments of the state that it repeats, so it may be another magnetic state's. From either of two starts, a single point for RPBE's value kept under half the moments of the state that it repeats, so it may be another magnetic state's. r²SCAN gave the host's atoms at the faces moments of up to 0.61 μB, though the crystal isn't a magnet. It tends to overstate metals' magnetism. Even in the plane's own cell, the clean faces are a reconstruction that the search found, and which may need heat to form. Relaxed as they were cut, their work without spin is 1.98 J/m², or 48%, higher. In r²SCAN, with or without rVV10, the rigid cut's Ta face has several magnetic orders, and the cuts with and without the guest needn't be in the same one, so those two changes in the rigid work aren't given.", "r2SCAN": -2.23, "PBEsol": -2.2, "RPBE": -2.42, "r2SCAN+rVV10": -2.14}], "agreement": {"margin": 0.03, "all methods": {"on_each_member's_sign": {"agree": 4, "disagree": 0}, "on_each_pair's_order": {"agree": 5, "disagree": 1}}, "PBEsol against r2SCAN": {"on_each_member's_sign": {"agree": 4, "disagree": 0}, "on_each_pair's_order": {"agree": 6, "disagree": 0}, "mean_difference": 0.21, "mean_absolute_difference_as_percent_of_the_mean_size": 8.5, "mean_absolute_difference_in_changes_between_members_as_percent_of_their_mean_size": 33.6}, "RPBE against r2SCAN": {"on_each_member's_sign": {"agree": 4, "disagree": 0}, "on_each_pair's_order": {"agree": 5, "disagree": 1}, "mean_difference": 0.183, "mean_absolute_difference_as_percent_of_the_mean_size": 11.2, "mean_absolute_difference_in_changes_between_members_as_percent_of_their_mean_size": 59.9}, "r2SCAN+rVV10 against r2SCAN": {"on_each_member's_sign": {"agree": 4, "disagree": 0}, "on_each_pair's_order": {"agree": 6, "disagree": 0}, "mean_difference": 0.03, "mean_absolute_difference_as_percent_of_the_mean_size": 1.4, "mean_absolute_difference_in_changes_between_members_as_percent_of_their_mean_size": 9.2}}}, {"quantity": "the change in the peak of the rigid traction, in per cent", "methods_and_checks": ["The work of separation is the energy to part the crystal at a cut, per unit area, and so is the sum of the two new faces' energies. The rigid one moves the two sides apart with no atom relaxed, and the traction is its slope with the opening. The relaxed work's change for each guest is the guest's energy on the new face less that in the crystal, which is the segregation energy in Rice and Wang's theory of embrittlement. A negative one weakens the crystal. The number of guests is fixed, as in a fast fracture, and every cell is neutral. r²SCAN relaxed a member in VASP 6.6.1 (a patched build), and any other functional is a single point on its structures, strained to its own lattice but for HSE06 and r²SCAN+rVV10. Values of this sort haven't been checked against measurements."], "members": [{"member": "H", "note": "From either of two starts, a single point for PBEsol's value kept under half the moments of the state that it repeats, so it may be another magnetic state's. From either of two starts, a single point for RPBE's value kept under half the moments of the state that it repeats, so it may be another magnetic state's. From either of two starts, a single point for r²SCAN+rVV10's value kept under half the moments of the state that it repeats, so it may be another magnetic state's. r²SCAN gave the host's atoms at the faces moments of up to 0.62 μB, though the crystal isn't a magnet. It tends to overstate metals' magnetism. Even in the plane's own cell, the clean faces are a reconstruction that the search found, and which may need heat to form. Relaxed as they were cut, their work without spin is 1.98 J/m², or 48%, higher. In r²SCAN, with or without rVV10, the rigid cut's Ta face has several magnetic orders, and the cuts with and without the guest needn't be in the same one, so those two changes in the rigid work aren't given.", "r2SCAN": -8.9, "PBEsol": -7.6, "RPBE": -9.4, "r2SCAN+rVV10": -8.6}, {"member": "B", "note": "From either of two starts, a single point for PBEsol's value kept under half the moments of the state that it repeats, so it may be another magnetic state's. From either of two starts, a single point for RPBE's value kept under half the moments of the state that it repeats, so it may be another magnetic state's. r²SCAN gave the host's atoms at the faces moments of up to 0.45 μB, though the crystal isn't a magnet. It tends to overstate metals' magnetism. Even in the plane's own cell, the clean faces are a reconstruction that the search found, and which may need heat to form. Relaxed as they were cut, their work without spin is 1.98 J/m², or 48%, higher. In r²SCAN, with or without rVV10, the rigid cut's Ta face has several magnetic orders, and the cuts with and without the guest needn't be in the same one, so those two changes in the rigid work aren't given.", "r2SCAN": -6.1, "PBEsol": -5.1, "RPBE": -5.0, "r2SCAN+rVV10": -6.2}, {"member": "C", "note": "From either of two starts, a single point for PBEsol's value kept under half the moments of the state that it repeats, so it may be another magnetic state's. From either of two starts, a single point for RPBE's value kept under half the moments of the state that it repeats, so it may be another magnetic state's. r²SCAN gave the host's atoms at the faces moments of up to 0.46 μB, though the crystal isn't a magnet. It tends to overstate metals' magnetism. Even in the plane's own cell, the clean faces are a reconstruction that the search found, and which may need heat to form. Relaxed as they were cut, their work without spin is 1.98 J/m², or 48%, higher. In r²SCAN, with or without rVV10, the rigid cut's Ta face has several magnetic orders, and the cuts with and without the guest needn't be in the same one, so those two changes in the rigid work aren't given.", "r2SCAN": -6.9, "PBEsol": -4.9, "RPBE": -6.0, "r2SCAN+rVV10": -6.8}, {"member": "O", "note": "From either of two starts, a single point for PBEsol's value kept under half the moments of the state that it repeats, so it may be another magnetic state's. From either of two starts, a single point for RPBE's value kept under half the moments of the state that it repeats, so it may be another magnetic state's. r²SCAN gave the host's atoms at the faces moments of up to 0.61 μB, though the crystal isn't a magnet. It tends to overstate metals' magnetism. Even in the plane's own cell, the clean faces are a reconstruction that the search found, and which may need heat to form. Relaxed as they were cut, their work without spin is 1.98 J/m², or 48%, higher. In r²SCAN, with or without rVV10, the rigid cut's Ta face has several magnetic orders, and the cuts with and without the guest needn't be in the same one, so those two changes in the rigid work aren't given.", "r2SCAN": -17.4, "PBEsol": -15.9, "RPBE": -18.9, "r2SCAN+rVV10": -16.7}], "agreement": {"margin": 1.0, "all methods": {"on_each_member's_sign": {"agree": 4, "disagree": 0}, "on_each_pair's_order": {"agree": 5, "disagree": 0, "too_close_to_tell": 1}}, "PBEsol against r2SCAN": {"on_each_member's_sign": {"agree": 4, "disagree": 0}, "on_each_pair's_order": {"agree": 5, "disagree": 0, "too_close_to_tell": 1}, "mean_difference": 1.45, "mean_absolute_difference_as_percent_of_the_mean_size": 14.8, "mean_absolute_difference_in_changes_between_members_as_percent_of_their_mean_size": 8.9}, "RPBE against r2SCAN": {"on_each_member's_sign": {"agree": 4, "disagree": 0}, "on_each_pair's_order": {"agree": 5, "disagree": 0, "too_close_to_tell": 1}, "mean_difference": 0.0, "mean_absolute_difference_as_percent_of_the_mean_size": 10.2, "mean_absolute_difference_in_changes_between_members_as_percent_of_their_mean_size": 25.6}, "r2SCAN+rVV10 against r2SCAN": {"on_each_member's_sign": {"agree": 4, "disagree": 0}, "on_each_pair's_order": {"agree": 5, "disagree": 0, "too_close_to_tell": 1}, "mean_difference": 0.25, "mean_absolute_difference_as_percent_of_the_mean_size": 3.1, "mean_absolute_difference_in_changes_between_members_as_percent_of_their_mean_size": 7.2}}}]}